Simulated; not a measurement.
{"material": "Amm2 BaTiO₃(100) on P4₂/mnm MnO₂(100)", "family": "junctions of semiconductors and insulators", "design": {"substrate": "MnO2", "film": "BaTiO3 Amm2", "fit": 1}, "method": "One abrupt interface between two stoichiometric slabs in vacuum, at 0 K, with the film strained to the substrate. Indices are on the axes of each space group's standard setting. Each crystal was relaxed beforehand in r²SCAN+rVV10 in VASP. The learned potential PET-MAD ranked its faces and endings, and with D3 chose the arrangement, and but for magnetic metals and some other magnets set the film's thinning and inner displacements and each slab's far face, which DFT holds as they are. r²SCAN+rVV10 in our DFT code (PAW, 480 eV, dipole correction) relaxed up to 6 Å on each side of the interface, and the same atoms of each slab alone, for up to three pairs of endings. The values are those of the pair with the highest work of separation less the cost of its two cuts, which is the potential's less what the bare slabs gain in DFT. Band edges are those of the unstrained bulk crystals in HSE06, plus any spin–orbit shift from r²SCAN in VASP, lined up by the atoms' potentials in each slab's middle, and followed to the interface along any field there.", "check_against_measurements": {"summary": "The valence offsets were compared with published measurements on 103 pairs, whatever face was measured, and the conduction offsets on 40, many of them derived from measured gaps. They were 0.91 and 0.93 eV off (root mean square). Half of the valence offsets were within 0.38 eV, but 19 missed by over 1 eV, and the worst by 3.9 eV. Sorted afterwards, those with a face that is said to be made neutral by a partly filled plane, or with a warning of a field, did no better than predicting no change, and those with a gap of over 6 eV were about 1.2 eV off. The work and the dipole are unchecked. About a fifth of the library was added after this comparison: most of its magnets, ordered alloys and semimetals, every crystal of over 24 atoms, and those with Pr, Nd or a noble gas.", "properties": {"valence offset": {"bar": "missed, with a mean error in a change of 0.92 eV, against a bar of 0.35 and 1.76 for predicting no change", "least_change_taken_as_resolved": "0.95 eV"}, "conduction offset": {"bar": "missed, with a mean error in a change of 0.70 eV, against a bar of 0.35 and 1.42 for predicting no change", "least_change_taken_as_resolved": "0.95 eV"}}}, "warnings": ["HSE06 can miss a magnet's gap by over 1 eV. It makes those of iron(III)'s and chromium(III)'s oxides too wide, and those of manganese(II)'s compounds too narrow.", "Nothing tests how far the two crystals would react in time, or whether this interface could be grown. Other faces, endings or oxygen contents can give very different values."], "substrate": {"formula": "MnO2", "space_group": "P4_2/mnm", "lattice_lengths_A": [4.381, 4.381, 2.862], "face": "(100)", "cells_in_the_ending": 1, "outer_planes_before_relaxing": "O, Mn at 0.9 Å, O at 1.7 Å, O at 2.2 Å", "on_the_relaxed_bare_face": "each element's outermost atom lies at a depth of 0.0 Å for O and 0.9 Å for Mn", "space_group_note": "The group is that without the spins. The cell was relaxed in a magnetic order of lower symmetry.", "hse06_gap_eV": 1.77, "r2scan_rvv10_gap_without_spin_orbit_coupling_eV": 0.38, "spin_orbit_coupling_included": false, "bare_ionisation_energy_eV": 8.59, "bare_electron_affinity_eV": 6.81}, "film": {"formula": "BaTiO3", "space_group": "Amm2", "lattice_lengths_A": [3.972, 5.668, 5.683], "face": "(100)", "cells_in_the_ending": 1, "outer_planes_before_relaxing": "TiO₂, BaO at 2.0 Å", "on_the_relaxed_bare_face": "each element's outermost atom lies at a depth of 0.0 Å for O, 0.1 Å for Ti and 1.9 Å for Ba", "note": "The lattice lengths are the unstrained crystal's, and the bare levels the strained film's.", "hse06_gap_eV": 3.52, "r2scan_rvv10_gap_without_spin_orbit_coupling_eV": 2.44, "spin_orbit_coupling_included": true, "bare_ionisation_energy_eV": 7.43, "bare_electron_affinity_eV": 3.92}, "fit": "3 cells of BaTiO₃(100) on 4 of MnO₂(100), with [010] along [001], in 50.2 Å² and 195 atoms; the film is strained by +2.8% and +1.0% in the plane and −0.9% along its normal", "values": {"valence_offset_eV": -0.66, "conduction_offset_eV": 1.08, "work_of_separation_J_per_m2": 1.9, "shortest_distance_across_A": 1.79, "interface_dipole_eV": -1.82, "alignment": "straddling (type I), with the lower conduction edge in MnO₂ and the higher valence edge in MnO₂"}, "standard_errors": {}, "definitions": {"valence_offset_eV": "The film's valence edge less the substrate's.", "conduction_offset_eV": "The film's conduction edge less the substrate's.", "work_of_separation_J_per_m2": "The energy to part the interface into two relaxed slabs, with the film still strained.", "shortest_distance_across_A": "The shortest distance between an atom of the substrate and one of the film.", "interface_dipole_eV": "How far joining raises the film's levels against the substrate's, from where a common vacuum level puts them."}, "search": ["the learned potential PET-MAD, with D3's dispersion, relaxed 32 placings of 2 pairs of endings, and has a work of separation of 1.40 J/m² for this one", "MnO₂ ends, before relaxing and in one cell of its face, in O, Mn at 0.9 Å, O at 1.7 Å, O at 2.2 Å", "BaTiO₃ ends, before relaxing and in one cell of its face, in TiO₂, BaO at 2.0 Å", "the potential has no spin, and was given Ge in place of Mn"], "other_endings": ["in the same DFT with BaTiO₃ ending in BaO, TiO₂ at 2.0 Å, which ranks 1.06 J/m² behind: valence offset +0.96 eV, conduction offset +2.70 eV, dipole −3.57 eV and work of separation 0.84 J/m², with a bare ionisation energy of 4.06 eV for BaTiO₃ and Ba–O nearest across (its joined cell's furthest atom, of O, moved 0.36 Å; less sure, for a field in a slab and charge in r²SCAN's own bands)"], "bonding": "shortest distance across 1.79 Å (Ti–O, the film's atom first); contacts within 1.17 times their covalent radii and 0.7 Å of both atoms' shortest: Ti–O 6.0 per nm² at 1.79–2.03 Å, O–Mn 8.0 per nm² at 1.86–2.02 Å, Ba–O 2.0 per nm² at 2.81 Å", "magnetism": ["bulk MnO₂ is antiferromagnetic, with 2.7 µB on Mn, which came lowest from 7 collinear starts in VASP's r²SCAN before it was relaxed, by 5 meV for each magnetic atom; longer and non-collinear orders weren't tried, and the real crystal's may differ", "in our DFT code's spheres, which differ from VASP's, its magnetic atoms nearest the interface have 2.4 µB on Mn, against 2.4 µB on Mn at the bare face; inside the slab they have 2.4 µB on Mn", "MnO₂'s cells are counted as magnetic ones, and its slab's moments needn't cancel", "with spins started as in the bulk, the joined cell has 0.0 µB, and its parts 0.0"], "moments_of_the_structures_atoms_bohr_magnetons": [-0.02, -2.41, -0.03, 0.04, 2.38, 0.05, -0.04, -2.4, -0.05, 0.05, 2.4, 0.05, -0.05, -2.4, -0.05, 0.05, 2.4, 0.05, -0.05, -2.4, -0.05, 0.05, 2.4, 0.05, -0.05, -2.41, -0.05, 0.06, 2.39, 0.08, -0.02, -2.41, -0.03, 0.04, 2.38, 0.05, -0.04, -2.4, -0.05, 0.05, 2.4, 0.05, -0.05, -2.4, -0.05, 0.05, 2.4, 0.05, -0.05, -2.4, -0.05, 0.05, 2.39, 0.05, -0.05, -2.4, -0.05, 0.07, 2.39, 0.01, -0.02, -2.41, -0.03, 0.04, 2.38, 0.05, -0.04, -2.4, -0.05, 0.05, 2.4, 0.05, -0.05, -2.4, -0.05, 0.05, 2.39, 0.05, -0.05, -2.4, -0.05, 0.05, 2.4, 0.04, -0.05, -2.39, -0.01, 0.05, 2.41, 0.02, -0.02, -2.41, -0.03, 0.04, 2.38, 0.05, -0.04, -2.4, -0.05, 0.05, 2.4, 0.05, -0.05, -2.4, -0.05, 0.05, 2.39, 0.05, -0.05, -2.4, -0.05, 0.05, 2.4, 0.05, -0.05, -2.38, -0.01, 0.04, 2.41, 0.05, -0.0, 0.0, -0.0, -0.0, -0.0, 0.0, -0.0, 0.0, -0.0, -0.0, 0.0, 0.0, 0.0, -0.0, -0.0, 0.0, -0.0, 0.0, -0.0, -0.0, 0.0, 0.0, 0.02, -0.01, -0.01, -0.0, 0.0, 0.0, -0.0, -0.0, 0.0, -0.0, 0.0, -0.0, -0.0, 0.0, 0.0, 0.0, -0.0, -0.0, -0.0, 0.0, 0.0, -0.0, -0.0, 0.0, -0.0, 0.02, 0.02, 0.02, -0.0, 0.0, -0.0, -0.0, -0.0, 0.0, -0.0, 0.0, -0.0, -0.0, 0.0, 0.0, 0.0, -0.0, -0.0, -0.0, 0.0, 0.0, -0.0, -0.0, 0.0, 0.0, 0.01, -0.0, -0.0], "structure": {"cell_A": [[-5.725, 0.0, 0.0], [-2.862, -8.762, 0.0], [0.0, 0.0, 53.76]], "symbols": "O Mn O O Mn O O Mn O O Mn O O Mn O O Mn O O Mn O O Mn O O Mn O O Mn O O Mn O O Mn O O Mn O O Mn O O Mn O O Mn O O Mn O O Mn O O Mn O O Mn O O Mn O O Mn O O Mn O O Mn O O Mn O O Mn O O Mn O O Mn O O Mn O O Mn O O Mn O O Mn O O Mn O O Mn O O Mn O O Mn O O Mn O O Mn O O Mn O O Mn O Ba O Ti O O Ba O Ti O O Ba O Ti O O Ba O Ti O O Ba O Ti O O Ba O Ti O O Ba O Ti O O Ba O Ti O O Ba O Ti O O Ba O Ti O O Ba O Ti O O Ba O Ti O O Ba O Ti O O Ba O Ti O O Ba O Ti O O", "substrate_atoms": 120, "positions_from_the_learned_potential_A": [[-5.73, -1.59, 6.51], [-4.3, -2.12, 7.49], [-5.72, -3.19, 8.26], [-4.29, -0.93, 8.88], [-5.72, -4.38, 9.69], [-4.29, -3.53, 10.54], [-5.73, -1.34, 11.05], [-4.29, -2.19, 11.91], [-5.72, -3.05, 12.76], [-4.29, -0.86, 13.24], [-5.72, -4.38, 14.1], [-4.29, -3.52, 14.95], [-5.72, -1.33, 15.43], [-4.29, -2.19, 16.29], [-5.72, -3.05, 17.14], [-4.29, -0.86, 17.62], [-5.72, -4.38, 18.48], [-4.29, -3.52, 19.34], [-5.72, -1.33, 19.81], [-4.29, -2.19, 20.67], [-5.72, -3.05, 21.53], [-4.29, -0.86, 22.0], [-5.72, -4.38, 22.86], [-4.29, -3.52, 23.71], [-5.74, -1.32, 24.26], [-4.29, -2.22, 25.09], [-5.74, -3.11, 25.88], [-4.29, -0.93, 26.49], [-5.67, -4.39, 27.34], [-4.29, -3.38, 28.02], [-2.86, -1.59, 6.51], [-1.43, -2.12, 7.49], [-2.86, -3.19, 8.26], [-1.43, -0.93, 8.88], [-2.86, -4.38, 9.69], [-1.43, -3.53, 10.54], [-2.86, -1.34, 11.05], [-1.43, -2.19, 11.91], [-2.86, -3.05, 12.76], [-1.43, -0.86, 13.24], [-2.86, -4.38, 14.1], [-1.43, -3.52, 14.95], [-2.86, -1.33, 15.43], [-1.43, -2.19, 16.29], [-2.86, -3.05, 17.14], [-1.43, -0.86, 17.62], [-2.86, -4.38, 18.48], [-1.43, -3.52, 19.34], [-2.86, -1.33, 19.81], [-1.43, -2.19, 20.67], [-2.86, -3.05, 21.53], [-1.43, -0.86, 22.0], [-2.86, -4.38, 22.86], [-1.43, -3.53, 23.69], [-2.85, -1.32, 24.26], [-1.43, -2.24, 25.06], [-2.85, -3.11, 25.88], [-1.43, -0.97, 26.62], [-2.92, -4.39, 27.34], [-1.43, -3.44, 28.03], [-5.73, -5.97, 6.51], [-4.3, -6.5, 7.49], [-5.72, -7.58, 8.26], [-4.29, -5.31, 8.88], [-2.86, -0.0, 9.69], [-4.29, -7.91, 10.54], [-5.73, -5.72, 11.05], [-4.29, -6.57, 11.91], [-5.72, -7.43, 12.76], [-4.29, -5.24, 13.24], [-2.86, 0.0, 14.1], [-4.29, -7.9, 14.95], [-5.72, -5.71, 15.43], [-4.29, -6.57, 16.29], [-5.72, -7.43, 17.14], [-4.29, -5.24, 17.62], [-2.86, 0.0, 18.48], [-4.29, -7.9, 19.34], [-5.72, -5.71, 19.81], [-4.29, -6.57, 20.67], [-5.72, -7.43, 21.53], [-4.29, -5.24, 22.0], [-2.86, 0.0, 22.86], [-4.29, -7.9, 23.7], [-5.73, -5.7, 24.24], [-4.29, -6.58, 25.05], [-5.72, -7.48, 25.87], [-4.29, -5.35, 26.48], [-5.74, -8.71, 27.26], [-4.29, -7.79, 28.06], [-2.86, -5.97, 6.51], [-7.16, -6.5, 7.49], [-2.86, -7.58, 8.26], [-7.16, -5.31, 8.88], [-5.72, -0.0, 9.69], [-7.16, -7.91, 10.54], [-2.86, -5.72, 11.05], [-7.16, -6.57, 11.91], [-2.86, -7.43, 12.76], [-7.16, -5.24, 13.24], [-0.0, 0.0, 14.1], [-7.16, -7.9, 14.95], [-2.86, -5.71, 15.43], [-7.16, -6.57, 16.29], [-2.86, -7.43, 17.14], [-7.16, -5.24, 17.62], [-0.0, 0.0, 18.48], [-7.16, -7.9, 19.34], [-2.86, -5.71, 19.81], [-7.16, -6.57, 20.67], [-2.86, -7.43, 21.53], [-7.16, -5.24, 22.0], [-0.0, 0.0, 22.86], [-7.16, -7.9, 23.71], [-2.86, -5.7, 24.24], [-7.16, -6.56, 25.09], [-2.87, -7.48, 25.87], [-7.16, -5.31, 26.54], [-2.85, -8.71, 27.26], [-7.16, -7.86, 28.06], [-1.43, -0.02, 47.19], [-1.44, -3.12, 47.25], [-1.43, -2.9, 45.37], [-5.77, -1.63, 45.36], [-2.83, -1.63, 45.36], [-1.43, -0.05, 43.35], [-1.44, -3.11, 43.36], [-1.43, -2.87, 41.41], [-5.77, -1.67, 41.41], [-2.83, -1.66, 41.41], [-1.43, -0.05, 39.44], [-1.44, -3.1, 39.45], [-1.43, -2.87, 37.48], [-5.77, -1.67, 37.48], [-2.83, -1.66, 37.48], [-1.43, -0.05, 35.51], [-1.44, -3.1, 35.51], [-1.43, -2.93, 33.7], [-5.81, -1.71, 33.62], [-2.79, -1.72, 33.62], [-1.43, -0.17, 31.84], [-1.43, -2.76, 30.84], [-1.43, -2.05, 29.17], [-5.67, -1.06, 28.98], [-2.92, -1.06, 28.98], [-4.29, -2.94, 47.19], [-4.3, -6.04, 47.25], [-4.3, -5.82, 45.37], [-2.9, -4.55, 45.36], [-5.69, -4.55, 45.36], [-4.29, -2.97, 43.35], [-4.3, -6.03, 43.36], [-4.29, -5.79, 41.41], [-2.91, -4.59, 41.41], [-5.69, -4.58, 41.41], [-4.29, -2.97, 39.44], [-4.3, -6.02, 39.45], [-4.29, -5.79, 37.48], [-2.91, -4.59, 37.48], [-5.69, -4.58, 37.48], [-4.29, -2.97, 35.51], [-4.3, -6.02, 35.51], [-4.3, -5.69, 33.4], [-2.86, -4.52, 33.5], [-5.73, -4.51, 33.5], [-4.29, -3.18, 30.74], [-4.3, -5.73, 31.55], [-4.29, -6.47, 29.47], [-2.95, -5.34, 28.93], [-5.64, -5.34, 28.93], [-7.15, -5.87, 47.19], [-4.3, -0.2, 47.25], [-7.16, -8.74, 45.37], [-5.77, -7.47, 45.36], [-2.83, -7.47, 45.36], [-7.16, -5.89, 43.35], [-4.3, -0.19, 43.36], [-7.15, -8.71, 41.41], [-5.77, -7.51, 41.41], [-2.83, -7.5, 41.41], [-7.16, -5.89, 39.44], [-4.3, -0.18, 39.45], [-7.15, -8.71, 37.48], [-5.77, -7.51, 37.48], [-2.83, -7.5, 37.48], [-7.16, -5.89, 35.51], [-4.3, -0.18, 35.51], [-7.16, -8.74, 33.54], [-5.79, -7.52, 33.5], [-2.8, -7.52, 33.5], [-7.16, -5.54, 31.28], [-4.3, -0.63, 31.66], [-7.16, -8.55, 29.97], [-5.76, -7.51, 30.34], [-2.83, -7.51, 30.34]], "relaxed_positions_A": [[-5.73, -1.59, 6.51], [-4.3, -2.12, 7.49], [-5.72, -3.19, 8.26], [-4.29, -0.93, 8.88], [-5.72, -4.38, 9.69], [-4.29, -3.53, 10.54], [-5.73, -1.34, 11.05], [-4.29, -2.19, 11.91], [-5.72, -3.05, 12.76], [-4.29, -0.86, 13.24], [-5.72, -4.38, 14.1], [-4.29, -3.52, 14.95], [-5.72, -1.33, 15.43], [-4.29, -2.19, 16.29], [-5.72, -3.05, 17.14], [-4.29, -0.86, 17.62], [-5.72, -4.38, 18.48], [-4.29, -3.52, 19.34], [-5.72, -1.33, 19.81], [-4.29, -2.19, 20.67], [-5.72, -3.05, 21.53], [-4.29, -0.86, 22.0], [-5.72, -4.38, 22.86], [-4.29, -3.51, 23.69], [-5.73, -1.3, 24.24], [-4.29, -2.21, 25.06], [-5.72, -3.13, 25.84], [-4.29, -0.94, 26.48], [-5.67, -4.39, 27.3], [-4.29, -3.4, 27.98], [-2.86, -1.59, 6.51], [-1.43, -2.12, 7.49], [-2.86, -3.19, 8.26], [-1.43, -0.93, 8.88], [-2.86, -4.38, 9.69], [-1.43, -3.53, 10.54], [-2.86, -1.34, 11.05], [-1.43, -2.19, 11.91], [-2.86, -3.05, 12.76], [-1.43, -0.86, 13.24], [-2.86, -4.38, 14.1], [-1.43, -3.52, 14.95], [-2.86, -1.33, 15.43], [-1.43, -2.19, 16.29], [-2.86, -3.05, 17.14], [-1.43, -0.86, 17.62], [-2.86, -4.38, 18.48], [-1.43, -3.52, 19.34], [-2.86, -1.33, 19.81], [-1.43, -2.19, 20.67], [-2.86, -3.05, 21.53], [-1.43, -0.86, 22.0], [-2.86, -4.38, 22.86], [-1.43, -3.51, 23.69], [-2.86, -1.3, 24.24], [-1.43, -2.23, 25.06], [-2.86, -3.13, 25.84], [-1.43, -1.01, 26.59], [-2.92, -4.39, 27.3], [-1.43, -3.46, 27.99], [-5.73, -5.97, 6.51], [-4.3, -6.5, 7.49], [-5.72, -7.58, 8.26], [-4.29, -5.31, 8.88], [-2.86, -0.0, 9.69], [-4.29, -7.91, 10.54], [-5.73, -5.72, 11.05], [-4.29, -6.57, 11.91], [-5.72, -7.43, 12.76], [-4.29, -5.24, 13.24], [-2.86, 0.0, 14.1], [-4.29, -7.9, 14.95], [-5.72, -5.71, 15.43], [-4.29, -6.57, 16.29], [-5.72, -7.43, 17.14], [-4.29, -5.24, 17.62], [-2.86, 0.0, 18.48], [-4.29, -7.9, 19.34], [-5.72, -5.71, 19.81], [-4.29, -6.57, 20.67], [-5.72, -7.43, 21.53], [-4.29, -5.24, 22.0], [-2.86, 0.0, 22.86], [-4.29, -7.88, 23.69], [-5.72, -5.69, 24.24], [-4.29, -6.59, 25.05], [-5.72, -7.52, 25.85], [-4.29, -5.36, 26.51], [-5.75, -8.73, 27.24], [-4.29, -7.79, 28.03], [-2.86, -5.97, 6.51], [-7.16, -6.5, 7.49], [-2.86, -7.58, 8.26], [-7.16, -5.31, 8.88], [-5.72, -0.0, 9.69], [-7.16, -7.91, 10.54], [-2.86, -5.72, 11.05], [-7.16, -6.57, 11.91], [-2.86, -7.43, 12.76], [-7.16, -5.24, 13.24], [0.0, 0.0, 14.1], [-7.16, -7.9, 14.95], [-2.86, -5.71, 15.43], [-7.16, -6.57, 16.29], [-2.86, -7.43, 17.14], [-7.16, -5.24, 17.62], [0.0, 0.0, 18.48], [-7.16, -7.9, 19.34], [-2.86, -5.71, 19.81], [-7.16, -6.57, 20.67], [-2.86, -7.43, 21.53], [-7.16, -5.24, 22.0], [0.0, 0.0, 22.86], [-7.16, -7.88, 23.69], [-2.86, -5.69, 24.24], [-7.16, -6.56, 25.09], [-2.87, -7.52, 25.85], [-7.16, -5.36, 26.5], [-2.84, -8.73, 27.24], [-7.16, -7.83, 28.01], [-1.43, -0.02, 47.16], [-1.44, -3.11, 47.22], [-1.43, -2.89, 45.35], [-5.76, -1.62, 45.34], [-2.83, -1.62, 45.34], [-1.43, -0.04, 43.33], [-1.44, -3.1, 43.34], [-1.42, -2.86, 41.39], [-5.77, -1.66, 41.39], [-2.83, -1.65, 41.39], [-1.43, -0.04, 39.42], [-1.44, -3.1, 39.42], [-1.42, -2.86, 37.45], [-5.77, -1.66, 37.46], [-2.83, -1.65, 37.46], [-1.43, -0.04, 35.49], [-1.44, -3.1, 35.49], [-1.43, -2.92, 33.68], [-5.8, -1.71, 33.58], [-2.79, -1.71, 33.58], [-1.43, -0.16, 31.8], [-1.43, -2.73, 30.76], [-1.43, -2.04, 29.08], [-5.64, -1.06, 28.93], [-2.95, -1.06, 28.94], [-4.29, -2.94, 47.16], [-4.3, -6.03, 47.22], [-4.29, -5.81, 45.35], [-2.9, -4.55, 45.34], [-5.69, -4.54, 45.34], [-4.29, -2.96, 43.33], [-4.3, -6.02, 43.34], [-4.29, -5.78, 41.39], [-2.91, -4.58, 41.39], [-5.69, -4.57, 41.39], [-4.29, -2.96, 39.42], [-4.3, -6.02, 39.42], [-4.29, -5.78, 37.45], [-2.91, -4.58, 37.46], [-5.69, -4.57, 37.46], [-4.29, -2.96, 35.49], [-4.3, -6.02, 35.49], [-4.3, -5.69, 33.38], [-2.86, -4.51, 33.47], [-5.74, -4.51, 33.47], [-4.29, -3.15, 30.78], [-4.3, -5.73, 31.54], [-4.29, -6.46, 29.41], [-2.95, -5.3, 28.91], [-5.64, -5.3, 28.91], [-7.15, -5.86, 47.16], [-4.3, -0.19, 47.22], [-7.16, -8.73, 45.35], [-5.76, -7.47, 45.34], [-2.83, -7.46, 45.34], [-7.15, -5.88, 43.33], [-4.3, -0.18, 43.34], [-7.15, -8.7, 41.39], [-5.77, -7.5, 41.39], [-2.83, -7.49, 41.39], [-7.15, -5.89, 39.42], [-4.3, -0.18, 39.42], [-7.15, -8.7, 37.45], [-5.77, -7.5, 37.46], [-2.83, -7.49, 37.46], [-7.15, -5.89, 35.49], [-4.3, -0.18, 35.49], [-7.16, -8.74, 33.52], [-5.79, -7.52, 33.47], [-2.8, -7.52, 33.47], [-7.16, -5.53, 31.24], [-4.3, -0.61, 31.62], [-7.16, -8.54, 29.91], [-5.76, -7.48, 30.3], [-2.83, -7.48, 30.3]], "largest_force_eV_per_A": 0.075}, "notes_on_the_results": {"warnings": ["In the slab of BaTiO₃, the elements' potentials have shifted from the bulk's by amounts that differ by 0.42 eV, and their mean places its edges."]}, "run_times": ["structure search with the learned potential PET-MAD and D3 (195 atoms): 465 s on 16 vCPUs (AMD EPYC).", "r²SCAN+rVV10 potentials and edges of a bulk crystal in our DFT code, 2 runs (5 to 6 atoms): 7 to 17 s each on 16 vCPUs (AMD EPYC, Intel Xeon).", "HSE06 band edges of a bulk crystal in our DFT code, 2 runs (5 to 6 atoms): 12 to 19 s each on 16 vCPUs (AMD EPYC, Intel Xeon).", "r²SCAN+rVV10 relaxation of a slab in our DFT code, 5 runs (75 to 195 atoms): 60 to 3,907 s each on 16 vCPUs (AMD EPYC, Intel Xeon).", "r²SCAN+rVV10 single point of a slab in our DFT code, 2 runs (195 atoms): 312 to 535 s each on 60 vCPUs (AMD EPYC, Intel Xeon).", "r²SCAN+rVV10 single point of a slab in our DFT code, 3 runs (75 to 120 atoms): 84 to 163 s each on 16 vCPUs (AMD EPYC, Intel Xeon)."]}